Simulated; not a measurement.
{"formula": "Ca4P2Te", "space_group": "I-42d", "property": "surface energy and band edges", "of": {"face": "(3 2 1)", "terminations": ["Ca (out of CaTe), with CaP at 1.24 Å and Ca2P2 at 1.56 Å beneath it as cut", "Ca, with P at 0.70 Å, Ca at 1.18 Å, Te (out of CaTe) at 1.32 Å and 2 Ca at 1.79 Å beneath it as cut"]}, "method": {"name": "r²SCAN+rVV10 on a slab", "program": "dft"}, "notes": ["The cut isn't flat, but goes round some atoms.", "The cut breaks 13.4 Ca–P (2.96 to 3.27 Å) and 6.7 Ca–Te (3.07 to 3.30 Å) bonds per nm², for the two new faces together.", "The slab's two sides differ, so its energy and stress are their means, and any pair of numbers is in the order of the terminations.", "The slab is bare and stoichiometric. A learned potential (PET-OMat) chose its cut.", "The values leave out spin–orbit coupling.", "The remaining notes are on the crystal's structure and ground state.", "The gap in r²SCAN+rVV10 is typically 20 to 30% too narrow, by our tests."], "caution": "Some of these results are doubtful; see the notes after them.", "values": {"mean_surface_energy_J_per_m2": null, "ionisation_energy_eV": null, "electron_affinity_eV": null}, "structure": {"cell": {"a": 8.96, "c": 8.887}, "sites": [["Ca", "16e", 0.0725, 0.1725, 0.3199], ["P", "8d", 0.3721, 0.25, 0.125], ["Te", "4a", 0, 0, 0]], "relaxed_in": "r²SCAN+rVV10", "starting_structure": "a guess, made by putting other elements into another crystal's structure, and relaxing or resizing it with learned potentials", "slab": {"atoms": 112, "thickness_A": 19.1, "surface_cell": {"a": 7.74, "b": 19.45, "gamma": 98.0}}}, "ground_state": {"method": "r²SCAN+rVV10", "program": "dft", "energy_above_hull_meV_per_atom": 0, "magnetic_order": "none"}, "notes_on_the_results": {"notes": ["As cut, the slab has an electric field inside, from a polar cut or from charge that passes between its sides, and it wasn't relaxed. Another termination of this face needn't have one. Such a field tilts a slab's levels, and makes its energy depend on its thickness. So its figures are unreliable, and none is given as a value."], "on_the_method": {"known_error": "None applies, since it gives no value."}}, "run_times": {"this_property": ["The learned potential PET-OMat, first guess at the structure, which DFT may not use (14 atoms): 8 s on 4 vCPUs (AMD EPYC).", "The learned potential PET-OMat, screening and relaxations of candidate slabs, 4 runs (at most 128 atoms): from 41 s (1 face) to 4.6 min (12 faces) on 16 vCPUs (AMD EPYC), summing to 7.6 min.", "r²SCAN+rVV10 single point, 28 runs: from 15 s (14 atoms, 66 k-points) to 12 min (112 atoms, 21 k-points, cell with vacuum) on 16 vCPUs, summing to 71 min.", "r²SCAN+rVV10 single point, 5 runs: from 13 s (14 atoms, 54 k-points) to 62 s (28 atoms, 24 k-points) on 4 vCPUs (Intel Xeon), summing to 2.7 min.", "r²SCAN+rVV10 relaxation in a fixed cell, 8 runs (cell with vacuum): from 27 s (28 atoms, 9 k-points, 4 steps) to 4.0 min (84 atoms, 6 k-points, 6 steps) on 16 vCPUs (Intel Xeon), summing to 15 min.", "r²SCAN+rVV10 single point with band energies, 4 runs (cell with vacuum): from 2.1 min (42 atoms, 9 k-points, bands at 20 k-points) to 7.6 min (84 atoms, 8 k-points, bands at 17 k-points) on 16 vCPUs (Intel Xeon), summing to 21 min.", "r²SCAN+rVV10 single point with band energies (14 atoms, 3×3×3 k-mesh, bands at 1 k-point): 12 s on 4 vCPUs (Intel Xeon).", "HSE06 single point with band energies (14 atoms, 3×3×3 k-mesh, bands at 1 k-point): 32 s on 16 vCPUs (Intel Xeon).", "HSE06 single point, 3 runs (cell with vacuum): from 56 s (28 atoms, 4 k-points) to 2.8 min (56 atoms, 2 k-points) on 16 vCPUs (Intel Xeon), summing to 5.3 min.", "Together these used 32 vCPU-hours.", "These runs were for 7 cuts of its faces together."]}}